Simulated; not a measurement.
{"formula": "CaZrSe3", "space_group": "P6_3/mmc", "property": "lattice thermal conductivity", "of": {"temperature_K": 300}, "method": {"name": "harmonic phonons by finite displacements in r²SCAN+rVV10", "program": "Our DFT code for the forces and phonopy 4.13 for the interpolation, with our own scripts for the force constants and sums", "known_error": "In our tests of r²SCAN, 11 of 136 crystals with a measured structure had an imaginary mode, and in 7 crystals whose lowest mode was at 20i to 73i cm⁻¹, VASP's lay within 9 cm⁻¹ of it."}, "notes": ["The electrons are smeared by 0.15 eV, which weakens any anomaly that comes from the Fermi surface.", "In a metal an imaginary mode can depend on the functional: in our test on a compound without moments, one of about 70i cm⁻¹ in r²SCAN was a real 75 in PBEsol.", "The k-points can move a metal's low modes far: in our tests a denser mesh raised one by half in one metal, and made a large imaginary one real in another."], "caution": "Some of these results are doubtful; see the notes after them.", "structure": {"cell": {"a": 6.955, "c": 6.34}, "sites": [["Ca", "2c", "1/3", "2/3", 0.25], ["Zr", "2a", 0, 0, 0], ["Se", "6h", 0.8226, 0.6452, 0.25]], "relaxed_in": "r²SCAN+rVV10", "starting_structure": "a guess, made by putting other elements into a known structure and scaling its cell"}, "values": {"conductivity_W_per_m_K": null}, "ground_state": {"method": "r²SCAN+rVV10", "program": "our DFT code", "energy_above_hull_meV_per_atom": 367, "magnetic_order": "none"}, "notes_on_the_results": {"notes": ["No conductivity was calculated, since the Boltzmann equation needs every phonon to be real.", "The imaginary modes weren't calculated again with more k-points, although too few can make one where the bands are steep.", "There are imaginary modes at 4 of the 4 wavevectors that were calculated. The lowest calculated mode is 99i cm⁻¹ at Γ. It has 100% of its kinetic energy on Se, and moves the atoms mostly perpendicular to c. Se moves furthest. So the crystal, as calculated, would distort at 0 K, unless zero-point motion prevents it. Heat can make such a structure stable, which harmonic phonons can't show.", "The remaining notes are on the crystal's structure and ground state.", "The ground state's bands, in r²SCAN+rVV10, touch or overlap only slightly, and that functional can close a real gap."]}, "run_times": {"this_property": ["Our DFT code, r²SCAN+rVV10 single point (10 atoms, 384 k-points): 30 s on 4 vCPUs (Intel Xeon).", "Our DFT code, r²SCAN+rVV10 single point, 19 runs: from 37 s (10 atoms, 384 k-points) to 3.1 min (20 atoms, 192 k-points) on 16 vCPUs, summing to 32 min.", "phonopy, phonon spectrum and thermal properties from given force constants (10 atoms): 1 s on 4 vCPUs (Intel Xeon).", "phonopy, phonon density of states from given force constants (10 atoms): 2 s on 4 vCPUs (Intel Xeon).", "Together these used 8.5 vCPU-hours."]}}